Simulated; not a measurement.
{"series": "Wet etching by F⁻, with no further water molecules: Si–H, with H or SiH₃ on the centre", "what_changes": "the number of SiH₃ groups on the centre", "about": "These values are gathered from the members' own records, and the series may have further members that aren't given here. A pair of members is compared in the methods that have both. The methods disagree on it if two put it in opposite orders, each by more than any stated margin, and it's otherwise too close to tell if one is within that margin. Signs are counted likewise. A percentage is null where the mean size is within the margin. Agreement between methods doesn't show that they're right.", "quantities": [{"quantity": "the free-energy barrier at 25 °C, in kJ/mol, as the largest rise from the separate reactants, their complex or an intermediate", "methods_and_checks": ["Each cluster is a free molecule, whose name gives the bond that breaks after a dash, or as atoms 1 and 2 of its SMILES, and one step's rate isn't a film's etch rate. The functionals' values are def2-TZVPD single points by PySCF 2.15.1, in SMD water unless another continuum is named, on B3LYP-D4's structures, which a learned potential proposed, and with B3LYP-D4's vibrations. Any CCSD(T) is Psi4 1.11's DLPNO, with MP2's correction to the basis limit and ωB97M-V's solvation. The separate reactants are the cluster alone, and the etchant with its waters, each at 1 mol/L but for water, which is pure. Every method's barrier is along the path whose top is the lowest found by ωB97M-V, though it may start from a minimum beside that path, and every method's highest free energy is on that same path, which needn't be the lowest by the other methods. These calculations missed their check against measurements. ωB97M-V's barriers are 13 kJ/mol (17%) off on average for molecules in water, and order 49 of 53 clearly different pairs rightly, but its differences are about as far off as the measured ones are large. Against films' etch rates it's 27 kJ/mol (30%) off for Si, Ge and their compounds, and 44 (54%) too low for metals' oxides. It orders only 24 of 35 clear pairs of films rightly, and wrongly makes nitride faster than silica in dilute HF, and Ge slower than Si in H₂O₂.", "The continuum alone hydrates a small ion too weakly, so with few waters the separate reactants lie too high, by tens of kJ/mol where there are none, and the levels above them are too low. The barrier can still be much higher, with so little water to carry a proton or hydrate the group that leaves."], "members": [{"member": "SiH(SiH₃)₂–H", "note": "Associative. Its record lists a doubt.", "ωB97M-V": 88.9, "PBE0-D3(BJ)": 96.0, "r²SCAN-D4": 91.7, "LC-ωPBE-D3(BJ)": 87.7, "CCSD(T)": 86.0, "ωB97M-V in C-PCM": 89.0}, {"member": "Si(SiH₃)₃–H", "note": "Associative. Its record lists a doubt.", "ωB97M-V": 96.6, "PBE0-D3(BJ)": 102.9, "r²SCAN-D4": 99.0, "LC-ωPBE-D3(BJ)": 94.2, "CCSD(T)": 92.5, "ωB97M-V in C-PCM": 97.0}], "agreement": {"margin": 4.0, "all methods": {"on_each_member's_sign": {"agree": 2, "disagree": 0}, "on_each_pair's_order": {"agree": 1, "disagree": 0}}, "PBE0-D3(BJ) against ωB97M-V": {"on_each_member's_sign": {"agree": 2, "disagree": 0}, "on_each_pair's_order": {"agree": 1, "disagree": 0}, "mean_difference": 6.7, "mean_absolute_difference_as_percent_of_the_mean_size": 7.2, "mean_absolute_difference_in_changes_between_members_as_percent_of_their_mean_size": 10.4}, "r²SCAN-D4 against ωB97M-V": {"on_each_member's_sign": {"agree": 2, "disagree": 0}, "on_each_pair's_order": {"agree": 1, "disagree": 0}, "mean_difference": 2.6, "mean_absolute_difference_as_percent_of_the_mean_size": 2.8, "mean_absolute_difference_in_changes_between_members_as_percent_of_their_mean_size": 5.2}, "LC-ωPBE-D3(BJ) against ωB97M-V": {"on_each_member's_sign": {"agree": 2, "disagree": 0}, "on_each_pair's_order": {"agree": 1, "disagree": 0}, "mean_difference": -1.8, "mean_absolute_difference_as_percent_of_the_mean_size": 1.9, "mean_absolute_difference_in_changes_between_members_as_percent_of_their_mean_size": 15.6}, "CCSD(T) against ωB97M-V": {"on_each_member's_sign": {"agree": 2, "disagree": 0}, "on_each_pair's_order": {"agree": 1, "disagree": 0}, "mean_difference": -3.5, "mean_absolute_difference_as_percent_of_the_mean_size": 3.8, "mean_absolute_difference_in_changes_between_members_as_percent_of_their_mean_size": 15.6}, "ωB97M-V in C-PCM against ωB97M-V": {"on_each_member's_sign": {"agree": 2, "disagree": 0}, "on_each_pair's_order": {"agree": 1, "disagree": 0}, "mean_difference": 0.25, "mean_absolute_difference_as_percent_of_the_mean_size": 0.3, "mean_absolute_difference_in_changes_between_members_as_percent_of_their_mean_size": 3.9}}}, {"quantity": "the path's highest free energy above the separate reactants at 25 °C, in kJ/mol", "methods_and_checks": ["Each cluster is a free molecule, whose name gives the bond that breaks after a dash, or as atoms 1 and 2 of its SMILES, and one step's rate isn't a film's etch rate. The functionals' values are def2-TZVPD single points by PySCF 2.15.1, in SMD water unless another continuum is named, on B3LYP-D4's structures, which a learned potential proposed, and with B3LYP-D4's vibrations. Any CCSD(T) is Psi4 1.11's DLPNO, with MP2's correction to the basis limit and ωB97M-V's solvation. The separate reactants are the cluster alone, and the etchant with its waters, each at 1 mol/L but for water, which is pure. Every method's barrier is along the path whose top is the lowest found by ωB97M-V, though it may start from a minimum beside that path, and every method's highest free energy is on that same path, which needn't be the lowest by the other methods. These calculations missed their check against measurements. ωB97M-V's barriers are 13 kJ/mol (17%) off on average for molecules in water, and order 49 of 53 clearly different pairs rightly, but its differences are about as far off as the measured ones are large. Against films' etch rates it's 27 kJ/mol (30%) off for Si, Ge and their compounds, and 44 (54%) too low for metals' oxides. It orders only 24 of 35 clear pairs of films rightly, and wrongly makes nitride faster than silica in dilute HF, and Ge slower than Si in H₂O₂.", "The continuum alone hydrates a small ion too weakly, so with few waters the separate reactants lie too high, by tens of kJ/mol where there are none, and the levels above them are too low. The barrier can still be much higher, with so little water to carry a proton or hydrate the group that leaves."], "members": [{"member": "SiH(SiH₃)₂–H", "ωB97M-V": 62.2, "PBE0-D3(BJ)": 71.3, "r²SCAN-D4": 59.9, "LC-ωPBE-D3(BJ)": 75.8, "CCSD(T)": 63.9, "ωB97M-V in C-PCM": 60.3}, {"member": "Si(SiH₃)₃–H", "ωB97M-V": 71.1, "PBE0-D3(BJ)": 80.8, "r²SCAN-D4": 68.9, "LC-ωPBE-D3(BJ)": 85.1, "CCSD(T)": 73.5, "ωB97M-V in C-PCM": 69.2}], "agreement": {"margin": 4.0, "all methods": {"on_each_member's_sign": {"agree": 2, "disagree": 0}, "on_each_pair's_order": {"agree": 1, "disagree": 0}}, "PBE0-D3(BJ) against ωB97M-V": {"on_each_member's_sign": {"agree": 2, "disagree": 0}, "on_each_pair's_order": {"agree": 1, "disagree": 0}, "mean_difference": 9.4, "mean_absolute_difference_as_percent_of_the_mean_size": 14.1, "mean_absolute_difference_in_changes_between_members_as_percent_of_their_mean_size": 6.7}, "r²SCAN-D4 against ωB97M-V": {"on_each_member's_sign": {"agree": 2, "disagree": 0}, "on_each_pair's_order": {"agree": 1, "disagree": 0}, "mean_difference": -2.25, "mean_absolute_difference_as_percent_of_the_mean_size": 3.4, "mean_absolute_difference_in_changes_between_members_as_percent_of_their_mean_size": 1.1}, "LC-ωPBE-D3(BJ) against ωB97M-V": {"on_each_member's_sign": {"agree": 2, "disagree": 0}, "on_each_pair's_order": {"agree": 1, "disagree": 0}, "mean_difference": 13.8, "mean_absolute_difference_as_percent_of_the_mean_size": 20.7, "mean_absolute_difference_in_changes_between_members_as_percent_of_their_mean_size": 4.5}, "CCSD(T) against ωB97M-V": {"on_each_member's_sign": {"agree": 2, "disagree": 0}, "on_each_pair's_order": {"agree": 1, "disagree": 0}, "mean_difference": 2.05, "mean_absolute_difference_as_percent_of_the_mean_size": 3.1, "mean_absolute_difference_in_changes_between_members_as_percent_of_their_mean_size": 7.9}, "ωB97M-V in C-PCM against ωB97M-V": {"on_each_member's_sign": {"agree": 2, "disagree": 0}, "on_each_pair's_order": {"agree": 1, "disagree": 0}, "mean_difference": -1.9, "mean_absolute_difference_as_percent_of_the_mean_size": 2.9, "mean_absolute_difference_in_changes_between_members_as_percent_of_their_mean_size": 0.0}}}]}